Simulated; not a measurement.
{"reaction": "Ti(CH3CH(CH3)O)4 + SiH2Cl2 → Ti(CH3CH(CH3)O)3Cl + SiH2ClOCH(CH3)2", "what": "Exchange of ligands in the gas: CH3CH(CH3)O on Ti changes places with Cl on the Si of SiH2Cl2.", "abbreviations": {"CH3CH(CH3)O": "isopropoxide"}, "about": "One reaction of two uncharged molecules in the gas. The first is a precursor for atomic layer or chemical vapour deposition, a fragment of one or the product of its earlier exchanges, and the other a co-reactant, etchant, by-product or radical that it may meet. Such reactions run where doses overlap, and are only analogues of those on a surface. The reaction was listed by rule, so the same pair may react faster in another way, and its molecules may never have been made. Each is taken as a monomer, though some, such as BH3 and many of Al's, dimerise. Formulas show which atoms are joined, and no multiple bonds.", "method": {"program": "PySCF 2.15.1, in Gaussian basis sets with density fitting. Elements beyond Kr have scalar-relativistic core potentials, and lighter ones no relativity.", "search": "The learned potential OrbMol-v2 searched each molecule's shapes, conformers and spins. It sought the path from random guesses with the bonds half made, and by drawing the free molecules together, and followed each saddle down on both sides. Isomers of one complex are taken to interconvert freely.", "structures": "The lowest few forms of each molecule and the lowest path's saddles were relaxed in ωB97X-D3(BJ), in def2-TZVP with def2-SVP on C and H. So were that path's intermediates, and the reactants' complex and the deepest one where the potential binds them by over 34 kJ/mol, in one whole spin. That functional also gave the harmonic vibrations (by finite differences), the dipoles, the Mayer bond orders and the Hirshfeld charges, whose free atoms are spherical, spin-restricted Hartree–Fock ones.", "energies": "Single points on those structures in def2-TZVPD, with no counterpoise correction. ωB97M-V is the main method, and each molecule has the spin that is lowest in it. Open shells are unrestricted, and so is a singlet saddle, pair's complex or molecule with a partly filled d shell, where ωB97X-D3(BJ) finds that lower. Those states were tested for stability only in that functional, from which the others start. The d⁰ molecules of Cr, Ru and Os were tested too, unless a doubt says otherwise, but are taken as open shells only where all four functionals prefer that by 8 kJ/mol or more, since exact exchange favours it. Other singlet molecules are restricted and untested. r²SCAN has no exact exchange, and usually puts barriers too low. Spin–orbit coupling is left out, but for the levels of free O, OH and halogen atoms, which are from separate first-order PBE0 runs in our DFT code.", "thermal_terms": "Ideal gases at 1 bar, of rigid rotors with unscaled harmonic vibrations, each in one conformer. The entropy of modes under about 100 cm⁻¹ is damped by Grimme's formula. All the methods share these terms.", "rates": "Transition-state theory from the free reactants over each saddle, with Eckart's tunnelling. That is in series with their meeting, as hard spheres 5 Å across, and with the products' parting, by detailed balance with such a meeting (or for a single product, with its falling apart at kT/h). They're forward rates, in the limit of high pressure, with any complex in a steady state. An error of 10 kJ/mol changes one eightfold at 300 °C. The shared entropies' error can be tenfold too, and isn't in the spread."}, "known_errors": ["Against measurements on small molecules, ωB97M-V missed three of our five marks. Its reaction enthalpies are off by 7 kJ/mol on average (8%) in 27 cases with no transition metal, which passed, and by 20 (24%) in 14 with one, which missed. Its 16 rates of abstraction are off threefold on average, which passed. Its 12 other rates are off twentyfold, and their changes between like cases by 106%, which missed. The worst are its only two of transition metals: Ti(NMe2)4 with NH3 is ten million times too slow, for no known reason, and Fe(CO)4 with H2, which changes spin, 20,000 times too fast. Its 20 activation energies are off by 7 kJ/mol (42%), which missed. In that order CCSD(T), which lacks that Ti case, is off by 6%, 16%, elevenfold, eightfold and 21%. Four more cases have no calculated rate. Nearly all the rates are of silanes and germanes, and none is of Mo, W, Ru, Rh or Ir, nor of an exchange between centres, a silylation, an addition to an oxo or a transfer of O.", "In 47 random cases with a rate, most of them small, a separate search from other random starts gave one over ten times higher in 1 (2%), by 300,000 times, and over ten times lower in 2.", "DFT refines only the potential's lowest saddle for a stage, unless that fails. "], "molecules": {"Ti(CH3CH(CH3)O)4": {"spin": "singlet", "reacting_bonds": ["Ti–O 1.80 Å, order 0.97"], "dipole_D": 1.96, "symmetry_number": 1}, "SiH2Cl2": {"spin": "singlet", "reacting_bonds": ["Si–Cl 2.04 Å, order 1.18"], "charges_e": ["Si +0.35"], "dipole_D": 1.23, "symmetry_number": 2}, "Ti(CH3CH(CH3)O)3Cl": {"spin": "singlet", "reacting_bonds": ["Ti–Cl 2.25 Å, order 1.00"], "dipole_D": 4.19, "symmetry_number": 3}, "SiH2ClOCH(CH3)2": {"spin": "singlet", "reacting_bonds": ["Si–O 1.63 Å, order 1.21"], "charges_e": ["Si +0.40"], "dipole_D": 1.83, "symmetry_number": 1}}, "reaction_enthalpy_at_298_K_kJ_mol": {"ωB97M-V": -44.8, "PW6B95-D3(BJ)": -42.5, "PBE0-D3(BJ)": -43.1, "r²SCAN-D4": -46.7, "range": "4.2 kJ/mol, 9% of their mean size", "signs": "agree"}, "of_which_zero_point_kJ_mol": 2.4, "reaction_entropy_at_298_K_J_mol_K": 13.2, "ωB97M-V_reaction_free_energy_at_1_bar_kJ_mol": {"100 °C": -49.8, "200 °C": -51.2, "300 °C": -52.5, "400 °C": -53.9}, "paths": [{"whole_spin": "singlet", "tries": 224, "path": "The lowest found. A lower one may exist.", "stages": [{"saddle_between": "the reactants' complex and the products' complex, by descents on the potential, whose saddle is like this one", "imaginary_mode_cm-1": "71i", "enthalpy_over_the_free_reactants_at_298_K_kJ_mol": {"ωB97M-V": -3.7, "PW6B95-D3(BJ)": -5.0, "PBE0-D3(BJ)": -0.2, "r²SCAN-D4": -1.8, "range": "4.8 kJ/mol, of values near zero", "signs": "too near zero to tell"}, "of_which_zero_point_kJ_mol": 8.1, "entropy_at_298_K_J_mol_K": -209.8, "parting": ["Ti–O 2.02 Å, order 0.38", "Si–Cl 2.25 Å, order 0.73"], "forming": ["Ti–Cl 2.60 Å, order 0.39", "Si–O 1.83 Å, order 0.69"], "charge_on_the_first_reactants_atoms_e": 0.16, "structure_Å": "Ti 0.00 0.00 0.00; C 2.37 -2.36 2.46; H 1.54 -2.43 3.19; H 2.28 -3.20 1.76; H 3.32 -2.46 3.01; C 2.30 -1.04 1.71; H 2.39 -0.20 2.43; C 3.39 -0.90 0.66; H 4.39 -0.99 1.11; H 3.33 0.07 0.16; H 3.28 -1.69 -0.10; O 1.03 -0.93 1.10; C -2.21 -3.44 -0.65; H -2.84 -3.17 0.21; H -2.09 -4.53 -0.66; H -2.73 -3.14 -1.58; C -0.85 -2.75 -0.57; H -0.36 -3.03 0.38; C 0.07 -3.12 -1.73; H 0.26 -4.21 -1.75; H 1.04 -2.60 -1.63; H -0.38 -2.82 -2.69; O -1.04 -1.34 -0.56; C 1.08 2.59 -2.64; H 0.56 3.12 -1.83; H 0.35 2.28 -3.40; H 1.81 3.28 -3.10; C 1.79 1.36 -2.08; H 2.50 1.69 -1.29; C 2.55 0.57 -3.13; H 1.87 0.23 -3.92; H 3.04 -0.31 -2.68; H 3.34 1.19 -3.59; O 0.83 0.51 -1.48; C -3.63 0.14 0.46; H -3.23 -0.81 0.08; H -3.67 0.10 1.56; H -4.65 0.27 0.08; C -2.78 1.30 0.00; H -3.24 2.24 0.35; C -2.61 1.39 -1.51; H -2.15 0.47 -1.92; H -3.59 1.52 -1.98; H -1.98 2.25 -1.78; O -1.45 1.27 0.62; Cl 1.05 2.07 1.17; Si -1.05 2.74 1.62; H -1.52 3.69 0.58; H -0.39 3.61 2.63; Cl -2.58 2.24 3.00"}], "lowest_complexes_found": [{"what": "the products' complex", "enthalpy_over_the_free_reactants_at_298_K_kJ_mol": {"ωB97M-V": -92.7, "PW6B95-D3(BJ)": -91.1, "PBE0-D3(BJ)": -85.1, "r²SCAN-D4": -84.7, "range": "8.0 kJ/mol, 9% of their mean size", "signs": "agree"}, "entropy_at_298_K_J_mol_K": -205.6, "parting": ["Ti–O 2.21 Å, order 0.27", "Si–Cl 4.43 Å, order 0.00"], "forming": ["Ti–Cl 2.26 Å, order 0.98", "Si–O 1.71 Å, order 0.86"], "other_bonds_between_the_two": ["O–Si 1.95 Å, order 0.44"], "charge_on_the_first_reactants_atoms_e": 0.28}, {"what": "the reactants' complex", "enthalpy_over_the_free_reactants_at_298_K_kJ_mol": {"ωB97M-V": -30.1, "PW6B95-D3(BJ)": -32.0, "PBE0-D3(BJ)": -28.7, "r²SCAN-D4": -24.8, "range": "7.2 kJ/mol, 25% of their mean size", "signs": "agree"}, "entropy_at_298_K_J_mol_K": -175.0, "parting": ["Ti–O 1.83 Å, order 0.81", "Si–Cl 2.05 Å, order 1.11"], "forming": ["Ti–Cl 4.41 Å, order 0.00", "Si–O 2.61 Å, order 0.08"], "charge_on_the_first_reactants_atoms_e": 0.07}]}], "rates": {"°C": [100, 200, 300, 400], "log10_rate_constant_cm3_per_molecule_and_s": {"ωB97M-V": [-16.8, -16.7, -16.6, -16.5], "PW6B95-D3(BJ)": [-16.7, -16.6, -16.5, -16.4], "PBE0-D3(BJ)": [-17.3, -17.1, -16.9, -16.8], "r²SCAN-D4": [-17.1, -17.0, -16.8, -16.7], "range": [0.6, 0.5, 0.4, 0.4]}, "ωB97M-V_log10_chance_per_collision": [-7.3, -7.2, -7.1, -7.1], "ωB97M-V_limited_at_300_°C_by": "a saddle", "ωB97M-V_tunnelling_factor_at_the_highest_saddle": [1.0, 1.0, 1.0, 1.0]}, "doubts": ["Some of these results are doubtful; see the notes after them."], "notes_on_the_results": {"doubts": ["Its highest saddle lies below the free reactants in electronic energy, where transition-state theory overstates the rate. No barrier was sought on the way into the complex before it."]}, "run_times": ["search over shapes, conformers and spins, with the learned potential OrbMol-v2, 2 runs (35 to 45 atoms): 196 to 238 s each on 16 vCPUs (AMD EPYC).", "ωB97X-D3(BJ) relaxations and vibrations, and single points in four functionals, in PySCF (45 atoms): 8,391 s on 32 vCPUs (Intel Xeon).", "search over shapes, conformers and spins, with the learned potential OrbMol-v2, 2 runs (5 to 15 atoms): 13 to 54 s each on 4 vCPUs (AMD EPYC, Intel Xeon).", "ωB97X-D3(BJ) relaxations and vibrations, and single points in four functionals, in PySCF (5 atoms): 66 s on 4 vCPUs (AMD EPYC).", "ωB97X-D3(BJ) relaxations and vibrations, and single points in four functionals, in PySCF (35 atoms): 5,769 s on 16 vCPUs (AMD EPYC).", "ωB97X-D3(BJ) relaxations and vibrations, and single points in four functionals, in PySCF (15 atoms): 489 s on 8 vCPUs (AMD EPYC).", "search for a reaction's path, with the learned potential OrbMol-v2 (50 atoms): 3,098 s on 16 vCPUs (Intel Xeon).", "ωB97X-D3(BJ) saddle search and vibrations, and single points in four functionals, in PySCF (50 atoms): 16,191 s on 32 vCPUs (AMD EPYC).", "ωB97X-D3(BJ) relaxation of a complex, its vibrations, and single points in four functionals, in PySCF, 2 runs (50 atoms): 19,528 to 22,381 s each on 32 vCPUs (AMD EPYC).", "search for a reaction's path, with the learned potential OrbMol-v2 (50 atoms): 2,547 s on 32 vCPUs (Intel Xeon)."]}